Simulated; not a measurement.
{"formula": "Bi4Ru2O11", "space_group": "P-1", "property": "magnetic ground state among collinear orders", "method": {"name": "r²SCAN", "program": "dft", "known_error": "On insulators without a U in our tests, it told rightly whether a magnet has a net moment or is an antiferromagnet in 124 of 135, missed measured ordered moments by 0.4 μB on average, and gave an order to 9 of 22 that really have none. Its competing phases and elements may have used one too. Put on one zero, their energies agreed within 0.13 meV per atom in nine of ten, but about one magnetic run in fifty ended in another state."}, "notes": ["The moments are spins alone, and a site's is that within a sphere whose radius is about 0.4 of its atom's shortest bond. That holds only a third to three quarters of a 4d or 5d ion's spin.", "A label such as Ru1 counts that element's sites, in the structure's order.", "The values with spin–orbit coupling rest on a further run, with no atom moved and the spins started along c. All the others leave it out.", "The ground state's band edges weren't searched for again with spin–orbit coupling, so its gap with that may be too wide. The ground state's two gaps alone don't show whether spin–orbit coupling has inverted the bands.", "The magnetic orders were compared without spin–orbit coupling, which is strong on Ru, and can change which is lowest."], "caution": "Some of these results are doubtful; see the notes after them.", "values": {"magnetic_order": "antiferromagnetic", "kind_of_order_is_decided_in_this_method": true, "net_moment_μB_per_formula_unit": 0.0, "site_moments_μB": {"Ru1": [1.26, -1.26], "Ru2": [1.24, -1.24], "O3": [0.11, -0.11], "O4": [0.11, -0.11], "O5": [0.08, -0.08], "O6": [0.07, -0.07], "O8": [0.07, -0.07]}, "with_spin_orbit": {"sizes_of_spin_moments_μB": {"Ru": 1.23}}, "without_it_on_the_same_k_points": {"sizes_of_spin_moments_μB": {"Ru": 1.25}}, "list_of_orders": [{"order": "the ground state's order (spins opposed in all of the Ru1–Ru2 pairs at 3.71 Å, all at 3.75 Å, none of the Ru2–Ru2 pairs at 6.40 Å, none of the Ru1–Ru1 pairs at 6.46 Å and all at 6.49 Å)", "energy_meV_per_magnetic_atom": -3.8}, {"order": "spins opposed in all of the Ru1–Ru2 pairs at 3.71 Å, all at 3.75 Å, all of the Ru2–Ru2 pairs at 6.40 Å, all of the Ru1–Ru1 pairs at 6.46 Å and all at 6.49 Å", "energy_meV_per_magnetic_atom": -3.5}, {"order": "spins opposed in all of the Ru1–Ru2 pairs at 3.71 Å, all at 3.75 Å, none of the Ru2–Ru2 pairs at 6.40 Å, none of the Ru1–Ru1 pairs at 6.46 Å and none at 6.49 Å", "energy_meV_per_magnetic_atom": 0}]}, "structure": {"cell": {"a": 6.494, "b": 7.497, "c": 9.854, "alpha": 79.18, "beta": 88.64, "gamma": 89.96}, "sites": [["Bi", "2i", 0.0232, 0.0493, 0.3218], ["Bi", "2i", 0.1026, 0.5476, 0.3318], ["Bi", "2i", 0.2558, 0.3739, 0.0183], ["Bi", "2i", 0.253, 0.8753, 0.0216], ["Ru", "2i", 0.431, 0.2041, 0.6857], ["Ru", "2i", 0.4347, 0.7032, 0.6885], ["O", "2i", 0.0371, 0.0882, 0.1052], ["O", "2i", 0.0831, 0.6142, 0.1139], ["O", "2i", 0.1404, 0.2465, 0.6502], ["O", "2i", 0.1391, 0.668, 0.6744], ["O", "2i", 0.2725, 0.2744, 0.268], ["O", "2i", 0.2764, 0.8449, 0.2659], ["O", "2i", 0.3481, 0.946, 0.7167], ["O", "2i", 0.3865, 0.1825, 0.8858], ["O", "2i", 0.4093, 0.6328, 0.896], ["O", "2i", 0.5044, 0.5428, 0.3267], ["O", "2i", 0.492, 0.7866, 0.5011]], "relaxed_in": "r²SCAN", "starting_structure": "a guess, made by putting other elements into another crystal's structure, and relaxing or resizing it with learned potentials"}, "ground_state": {"method": "r²SCAN", "program": "dft", "energy_above_hull_meV_per_atom": 2}, "notes_on_the_results": {"notes": ["By their coarse meshes of k-points, the list's energies can be several meV off.", "Spins are opposed in all of the Ru1–Ru2 pairs at 3.71 Å and in all at 3.75 Å. The pairs that O bridges at over 140° are Ru–O–Ru at 3.71 Å (163°) and 3.75 Å (144 to 154°), all opposed.", "This is the lowest state found from 35 collinear starts. The list's distances and energies, per Ru, are from rougher runs with fewer k-points, on the structure relaxed from parallel spins. With the full k-points, and relaxed only where that promised a gain, this state lies 4.1 meV per Ru below the state that parallel spins led to. Relaxing this order promised next to no gain, so its structure is the one to which the parallel start relaxed. Some spins of a parallel start turned over by themselves, so there is no relaxed parallel state to compare with. The list leaves out further states, from +0.3 up.", "Without a U, the gap in r²SCAN of a compound with moments on an open d shell can be several times too narrow."]}}